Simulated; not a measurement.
{"formula": "RaFeN3", "space_group": "Cmcm", "property": "orbital make-up of the electronic states", "method": {"name": "r²SCAN, with Löwdin's projections of the states", "program": "our DFT code", "known_error": "In our tests on 61 crystals, our DFT code and VASP agreed within 0.05 eV on a centre and 1 point on a share nine times in ten, but another choice of orbitals often changes a share by 10 to 60% of itself, and typically moves a centre by 0.1 eV, or by 0.3 for an early metal's d and 0.7 for a metal's p."}, "notes": ["Our DFT code projects the states on free atoms' orbitals, made orthogonal by Löwdin's method, and our own script averages over energy, so counts and shares are approximate.", "A shell's centre is the mean energy of the middle 80% of its filled states, over all its element's atoms, and its marks are the means around their 10% and 90% points. Its count includes its share of the bonds, so a formally empty shell has one too.", "What a shell has below the lowest energy that is counted, as in the 2s bands of N, O and F, is left out, so its count can be short.", "Energies are from the valence-band top, and states are counted down to −12 eV. A shell may have gaps between its marks, so its centre is a mean and needn't be a level. Weight in a distant band can pull a mark far out, and the centre too.", "The shares of the highest filled and the lowest empty state are means over any states that are degenerate with them. Those within 0.3 eV can differ, since a flatter band nearby can outweigh that state.", "The rest of the states lies in shells that aren't named, such as most elements' outer s, or in no orbital, as between the atoms. Most metals' empty p shells aren't projected on, so their neighbours' counts and shares take in part of that weight.", "The empty d shell of Ra is projected on for the shares, and not for the counts.", "The d shell of Ra is wide enough to take in part of the neighbours' states, so its weight in the filled states can be too high.", "The values leave out spin–orbit coupling.", "The remaining notes are on the crystal's structure and ground state.", "Nearly all the compounds of Ra from which the hull is built are copies of like elements' compounds, so a missing competing phase is likelier than usual.", "r²SCAN can choose the wrong magnetic order, or give one to a crystal that really has none."], "caution": "The crystal's structure or ground state is in some doubt; see the notes after the results.", "structure": {"cell": {"a": 4.206, "b": 12.94, "c": 5.89}, "sites": [["Ra", "4c", 0, 0.377, 0.25], ["Fe", "4c", 0, 0.0834, 0.25], ["N", "4a", 0, 0, 0], ["N", "8g", 0.1466, 0.6724, 0.25]], "relaxed_in": "r²SCAN", "starting_structure": "a guess, made by putting other elements into another crystal's structure, with its cell estimated from like compounds, by learned potentials and a fit to DFT's volumes"}, "values": {"filled_shells": {"Fe 3d": {"electrons_per_atom": 6.3, "centre_eV": -3.34, "lower_mark_eV": -6.3, "upper_mark_eV": -1.1}, "N 2p": {"electrons_per_atom": 3.8, "centre_eV": -4.87, "lower_mark_eV": -8.4, "upper_mark_eV": -1.0}}, "shares_within_0.3_eV_of_the_valence_band_top_percent": {"N 2p": 73, "Fe 3d": 18, "Ra 6d": 5, "the rest": 5}, "shares_within_0.3_eV_of_the_conduction_band_bottom_percent": {"Fe 3d": 72, "N 2p": 14, "Ra 6d": 7, "the rest": 7}, "shares_of_the_highest_filled_state_percent": {"N 2p": 72, "Fe 3d": 19, "Ra 6d": 4, "the rest": 4}, "shares_of_the_lowest_empty_state_percent": {"Fe 3d": 80, "Ra 6d": 7, "N 2p": 6, "the rest": 8}}, "ground_state": {"method": "r²SCAN", "program": "our DFT code", "energy_above_hull_meV_per_atom": 0, "magnetic_order": "antiferromagnetic"}, "notes_on_the_results": {"notes": ["The remaining notes are on the crystal's structure and ground state.", "Without a U, the gap in r²SCAN of a compound with moments on an open d shell can be several times too narrow."]}, "run_times": {"this_property": ["Our DFT code, r²SCAN single point with density of states, 2 runs (10 atoms, 320 k-points, 1,960-point k-mesh for the density of states, spin-polarised): 2.9 min each on 16 vCPUs (Intel Xeon).", "Of these, the runs added for the analysis of the shells (methods run: r²SCAN) used 46 vCPU-minutes.", "Of these, the runs added for the analysis of the band edges (methods run: r²SCAN) used 47 vCPU-minutes.", "A calculation may also rest on runs that weren't added for it."]}}